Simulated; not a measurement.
{"film": "amorphous In–Mg oxide (In:Mg = 5:1)", "defect": "an oxygen vacancy", "series": "Oxygen vacancies in amorphous In–Mg oxide (In:Mg = 5:1), from site to site", "method": "Plane-wave PAW DFT in our DFT code, at the one k-point (¼, ¼, ¼) and at the film's own fixed lattice. r²SCAN found the structures, with the middle of a smooth cutoff at 330 eV in the searches and then at 540 eV. HSE06, DD-PBE0 and HISS are single points at those structures, at 510 eV. DD-PBE0 has 1/ε∞ = 0.254 of exact exchange, by the film's calculated ε∞, and HISS is a double range-separated hybrid. An even number of electrons was relaxed without spin, and then tested for a lower magnetic state in r²SCAN, but in the hybrids only at saddles with a narrow gap. \"HSE06, relaxed\" is no single point, but has each structure converged again in HSE06. At each charge DFT relaxed starting structures about the site, and for a full shell that stayed there a learned potential proposed more. The lowest form at the site was taken, which needn't be the lowest in the cell. Where hops were searched, it then settled, step by step, into any lower minimum that it reaches with its electrons kept, either over less than 0.2 eV or, if that minimum is no hop away, by a way no higher than its lowest hop. Values are for the settled form unless they say otherwise. A vacancy lies at that O site of the perfect film which is left over when all O are matched to those by the least movement, so it can move while trapped electrons stay on some of the same metals. An ionised one often settles at another site, and its main level then includes that move. Annealing, which wasn't done, would let an ionised one find lower sites and the glass close up further about it, and so raise its levels. Where no other start held two electrons, some moved metals or an O by 1 to 3 Å to make room for them, and how fast such a form arises is unknown. A hop moves an O or H by over 1.5 Å to another site, or changes what an H is bonded to. It keeps any trapped electrons at every minimum and saddle on its way, and in r²SCAN has a barrier back of at least 0.15 eV. Its barrier is r²SCAN's highest saddle over the start, with no zero-point energy or correction for images. Where it has several, those within 0.1 eV of that one were tested too, and some lower ones, as where its prefactor is large. Its rate adds the waiting time over any of them that lengthens the wait by a quarter or more in some method. An untested one may still be the slowest. A rate is along that one way, and counts no time in any minimum but the start. A hop's end may fall further. A single hop may be undone, so these aren't the activation energies of diffusion. Climbing-image nudged elastic bands (NEBs) ran towards the likeliest neighbouring minima. A saddle was sought at each hump, and any that converged was relaxed down both sides, until saddles, or NEBs with no hump, joined the two ends, or a few rounds had run. The lowest hops found are given, with each sort of end in turn. Rates are from harmonic transition-state theory with quantum modes and no thermal expansion, times Skodje and Truhlar's tunnelling factor for a parabolic barrier. A prefactor is one saddle's rate divided by exp(−barrier/kT), so it includes the zero-point energy, which the barrier leaves out. Every method's rate has r²SCAN's prefactor, in which any other mode within 15 cm⁻¹ of zero counts as 15. The modes are the whole cell's, at the lower cutoff. Structures and charges are r²SCAN's. A metal counts as bonded to O and to H within 2.65 and 2.45 Å for In and 2.65 and 2.45 Å for Mg. A bond to O is broken or made if it passes that by 0.15 Å on both sides. Coordinates are in Å from the O, the vacant site, the H or the middle of two H.", "film's_making": "The film is modelled by 6 cubic and periodic cells of 145 atoms, with no surface and no hydrogen of their own. They're fully oxidised (In at +3, Mg at +2), so no cation dopes them, and they have no carriers. A learned potential cooled each from a melt, at 30 K/ps from 1,900 to 700 K, at no pressure. Its cations began mixed at random, and cells so small can't show whether they would separate. 2 more of this film's cells were dropped for beginning to crystallise. r²SCAN relaxed the cells to zero pressure, though a cube keeps a shear stress, mostly of 1 to 2 GPa, and aged them: it put a vacancy (neutral, and +2) or a proton at each O, or a hydride beside each metal atom, relaxed, undid that and relaxed again, and kept forms that were over 0.04 eV lower with no O–O or metal–metal bond. A wider search can still find lower ones. A sputtered or ALD film isn't made so, and its structure may differ.", "known_errors": "A random sample of defects was repeated, across some tens of amorphous oxides of In or Sn with various other cations. At the same structures, 55 r²SCAN barriers differed in VASP by 0.04 eV (root mean square; 5% of their mean). Against the RPA at the same structures, 227 barriers differed by 14% of their mean in r²SCAN, 8% in HSE06, 7% in DD-PBE0 and 18% in HISS (root mean squares). On average r²SCAN's were 7% lower, and HISS's 7% higher. The following tests are of the same methods in amorphous In–Ga–Zn oxides, and not in this film. At 34 sites r²SCAN's search was repeated with twice the effort and another seed. Of their 50 lowest barriers, 37 stayed within 0.05 eV. The rest moved by a median of 24%, and three several-fold, mostly as the defect began in another form. At the full cutoff and with opposite finite differences, 12 hops' r²SCAN prefactors moved by 0.08 of a decade (root mean square; 20%), but the harmonic approximation itself wasn't tested. Converged again in cells eight times as large, in r²SCAN at the lower cutoff, 61 barriers moved by 0.10 eV (root mean square; 12% of their mean), and most where the defect rearranges the film widely. Nine more had saddles whose filled level lay over r²SCAN's conduction edge or within 0.3 eV of it, and at least four of those ionised. Even with their electrons kept at the defect, the nine fell by 25% on average (17% in HSE06 at those structures), and two by over 75%. ", "lab_check": "Nothing that this method gives for defects in this film has been checked against measurements. Against six measured amorphous oxides with Sn or Mg, HSE06's gaps were on average 31% too narrow, and HISS's and DD-PBE0's 12 and 15% off (root mean squares). What follows is of the same method in oxides of In, Ga and Zn alone. We found no measured barrier or rate that is known to be this defect's, so these values are unchecked. Models of films' anneals and transistors' drift that were built on like calculations have missed their tests against measurements.", "cell": {"atoms": "In50 Mg10 O85", "side_Å": 12.32, "film's_density_g/cm³": 6.47}, "site": "cell 5, site 129 (In4), an O that was chosen at random, apart from its cell's others, but its defect then led to a lower form of the cell, in which it needn't be a typical one", "charges": [{"charge": "+2", "start": {"vacant_O_site_in_the_perfect_film,_which_isn't_the_chosen_one": {"its_metals_(and_how_many_O_each_has)": "Mg at 2.04 Å (5 O), In at 2.20 Å (5 O), In at 2.23 Å (5 O), In at 2.35 Å (6 O)", "Bader_charge_e": -1.41, "electron's_potential_energy_over_the_mean_at_O_eV": 0.61}}, "search": "16 relaxations at neighbouring places, 24 NEBs and 22 saddles", "hops": [{"hop": "the vacancy moves", "saddles_on_the_way": 2, "film's_change": {"furthest_move": "O by 1.63 Å", "move_over_0.5_Å": "3 O and 2 Mg", "bonds_broken": "3 In–O and 1 Mg–O", "bonds_made": "3 In–O and 3 Mg–O"}, "saddle": {"its_unstable_mode_moves_most": "O", "moving_O's_metals": "In at 2.07 Å (5 O), In at 2.09 Å (5 O), Mg at 2.22 Å (6 O), In at 2.54 Å (5 O)", "atoms_within_3.5_Å_of_the_moving_O_xyz": "O 0.00 0.00 0.00; In 1.39 -1.42 0.59; In 0.49 2.01 -0.30; Mg -2.11 0.29 -0.62; In -0.75 0.83 2.28; O -1.46 1.96 0.68; O 0.08 -1.04 2.57; O -2.29 -1.80 -0.67; Mg 2.01 -0.06 -2.23; O 0.99 1.71 -2.26; O 2.97 -0.72 -0.59; O 0.95 -3.15 -0.58; O -1.95 0.43 -2.83; O 2.44 2.41 0.50", "imaginary_wavenumber_cm⁻¹": 64}, "end": {"metals_about_the_emptied_site": "In4"}, "end_over_the_start_eV": {"r²SCAN": 0.36, "HSE06": 0.44, "DD-PBE0": 0.45, "HISS": 0.57, "HSE06, relaxed": 0.47}, "barrier_eV": {"r²SCAN": 0.67, "HSE06": 0.77, "DD-PBE0": 0.77, "HISS": 0.94, "HSE06, relaxed": 0.78}, "barrier's_range_across_methods": {"eV": 0.26, "percent_of_their_mean": 33}, "zero-point_change_eV": -0.05, "rates": {"100 °C": {"prefactor_THz": 63.0, "log10_of_the_rate_per_second": {"r²SCAN": 4.7, "HSE06": 3.4, "DD-PBE0": 3.3, "HISS": 1.1, "HSE06, relaxed": 3.3}, "range_in_decades": 3.6}, "250 °C": {"prefactor_THz": 54.0, "log10_of_the_rate_per_second": {"r²SCAN": 7.2, "HSE06": 6.3, "DD-PBE0": 6.3, "HISS": 4.7, "HSE06, relaxed": 6.2}, "range_in_decades": 2.5}, "400 °C": {"prefactor_THz": 50.0, "log10_of_the_rate_per_second": {"r²SCAN": 8.7, "HSE06": 7.9, "DD-PBE0": 7.9, "HISS": 6.7, "HSE06, relaxed": 7.9}, "range_in_decades": 2.0}}}, {"hop": "the vacancy moves", "saddles_on_the_way": 2, "at_the_highest": "a rearrangement on the way", "film's_change": {"furthest_move": "O by 2.09 Å", "move_over_0.5_Å": "3 O and 1 In", "bonds_broken": "4 In–O and 1 Mg–O", "bonds_made": "5 In–O"}, "saddle": {"its_unstable_mode_moves_most": "O", "moving_O's_metals": "In at 2.04 Å (5 O), In at 2.08 Å (6 O), In at 2.12 Å (6 O)", "atoms_within_3.5_Å_of_the_moving_O_xyz": "O 0.00 0.00 0.00; In -0.12 -1.55 -1.31; In -1.02 1.78 0.34; In 1.70 0.72 1.05; O 1.07 2.45 -0.17; O -0.16 1.32 2.33; O 0.67 -2.63 0.24; O -2.22 -1.37 -1.05; Mg -0.21 -2.04 2.05; O -0.25 -0.26 -3.00; O -1.30 2.05 -1.87; O 3.05 -0.24 -0.25; In 0.91 1.85 -2.28; O 1.83 -1.13 2.26; O -2.79 0.92 1.24; In -2.35 0.35 -2.48", "imaginary_wavenumber_cm⁻¹": 91}, "end": {"metals_about_the_emptied_site": "In3"}, "end_over_the_start_eV": {"r²SCAN": 0.54, "HSE06": 0.63, "DD-PBE0": 0.63, "HISS": 0.75, "HSE06, relaxed": 0.62}, "barrier_eV": {"r²SCAN": 0.96, "HSE06": 1.02, "DD-PBE0": 1.02, "HISS": 1.11, "HSE06, relaxed": 1.03}, "barrier's_range_across_methods": {"eV": 0.15, "percent_of_their_mean": 14}, "zero-point_change_eV": -0.02, "other_saddles_that_slow_it": [{"over_r²SCAN's_highest_eV": {"r²SCAN": -0.05, "HSE06": -0.11, "DD-PBE0": -0.11, "HISS": -0.16}, "imaginary_wavenumber_cm⁻¹": 92, "zero-point_change_eV": -0.01, "prefactor_THz": {"100 °C": 37.0, "250 °C": 38.0, "400 °C": 38.0}}], "rates": {"100 °C": {"prefactor_THz": 30.0, "log10_of_the_rate_per_second": {"r²SCAN": 0.4, "HSE06": -0.3, "DD-PBE0": -0.4, "HISS": -1.5, "HSE06, relaxed": -0.4}, "range_in_decades": 1.9}, "250 °C": {"prefactor_THz": 29.0, "log10_of_the_rate_per_second": {"r²SCAN": 4.1, "HSE06": 3.6, "DD-PBE0": 3.6, "HISS": 2.8, "HSE06, relaxed": 3.5}, "range_in_decades": 1.3}, "400 °C": {"prefactor_THz": 28.0, "log10_of_the_rate_per_second": {"r²SCAN": 6.1, "HSE06": 5.8, "DD-PBE0": 5.7, "HISS": 5.1, "HSE06, relaxed": 5.7}, "range_in_decades": 1.0}}, "notes": ["Its rates count the other saddle given too, while the barrier and the prefactor beside them are those of r²SCAN's highest alone. A height over it is from single points at both saddles, as the search left them, with spin tested only at a narrow gap. Relaxed HSE06 takes HSE06's."]}, {"hop": "the vacancy moves", "saddles_on_the_way": 1, "film's_change": {"furthest_move": "O by 2.58 Å", "move_over_0.5_Å": "5 O, 2 In and 2 Mg", "bonds_broken": "4 In–O and 3 Mg–O", "bonds_made": "5 In–O and 1 Mg–O"}, "saddle": {"its_unstable_mode_moves_most": "O", "moving_O's_metals": "In at 2.00 Å (4 O), In at 2.05 Å (5 O), Mg at 2.25 Å (5 O), In at 2.64 Å (5 O)", "atoms_within_3.5_Å_of_the_moving_O_xyz": "O 0.00 0.00 0.00; In 0.86 1.16 -1.39; In -0.73 0.33 1.89; Mg -1.73 -1.11 -0.91; O -0.12 -1.33 -2.09; O -2.09 -1.11 1.12; In 1.40 -2.08 -0.83; O 0.60 1.94 2.22; O 2.76 1.76 -0.61; O -0.30 -1.40 3.03; O 2.97 -0.14 1.58; O 0.48 3.21 -1.04", "imaginary_wavenumber_cm⁻¹": 105}, "end": {"metals_about_the_emptied_site": "In2Mg2"}, "end_over_the_start_eV": {"r²SCAN": 1.88, "HSE06": 1.86, "DD-PBE0": 1.87, "HISS": 1.87}, "barrier_eV": {"r²SCAN": 2.1, "HSE06": 1.97, "DD-PBE0": 1.98, "HISS": 1.9, "HSE06, relaxed": 1.99}, "barrier's_range_across_methods": {"eV": 0.2, "percent_of_their_mean": 10}, "zero-point_change_eV": 0.06, "rates": {"100 °C": {"prefactor_THz": 0.59, "log10_of_the_rate_per_second": {"r²SCAN": -16.7, "HSE06": -14.9, "DD-PBE0": -14.9, "HISS": -14.0, "HSE06, relaxed": -15.1}, "range_in_decades": 2.7}, "250 °C": {"prefactor_THz": 0.83, "log10_of_the_rate_per_second": {"r²SCAN": -8.4, "HSE06": -7.1, "DD-PBE0": -7.1, "HISS": -6.4, "HSE06, relaxed": -7.2}, "range_in_decades": 1.9}, "400 °C": {"prefactor_THz": 0.96, "log10_of_the_rate_per_second": {"r²SCAN": -3.8, "HSE06": -2.8, "DD-PBE0": -2.8, "HISS": -2.3, "HSE06, relaxed": -2.9}, "range_in_decades": 1.5}}, "notes": ["At the end, relaxing in HSE06 led to another structure, with a move of 0.8 Å, so that has no value.", "In HISS there is little or no barrier back, so the end wouldn't last."]}]}, {"charge": "0", "start": {"vacant_O_site_in_the_perfect_film": {"its_metals_(and_how_many_O_each_has)": "In at 2.09 Å (5 O), In at 2.10 Å (6 O), In at 2.23 Å (6 O), In at 2.52 Å (6 O)", "Bader_charge_e": -1.29, "electron's_potential_energy_over_the_mean_at_O_eV": 0.5}, "trapped_electrons": {"of_the_highest_filled_level": "In with 4 O has 26% (and gains 0.90 e), In with 5 O has 5% (and gains 0.16 e)", "closest_of_those_metals": "In–In at 3.02 Å, against 3.48 in the perfect film"}}, "search": "10 relaxations at neighbouring places, 6 NEBs and 7 saddles", "ionising": "It can give electrons to the conduction band. In r²SCAN the lowest such way found has its top 0.13 eV over the start. That is only an upper bound, and has no rate, since the band lies well over its true edge at this k-point.", "hops": "None with a converged saddle and its electrons trapped all the way was found within about 3.5 eV, which doesn't show that there is none.", "notes": ["The search went on past any minimum in which its electrons stayed on the same two metals, or in the same lone pair of a Sn, Sb or Ge, and counted that as its own site."]}], "note_on_the_runs": "A run of rough relaxations has up to four, with the time of all and the steps of the longest.", "run_times": ["rough r²SCAN relaxations of a search, in our DFT code, 9 runs (144 atoms): 79 to 1,283 s each on 4 vCPUs (AMD EPYC, Intel Xeon).", "rough r²SCAN bands, with their saddles and descents, in our DFT code, 30 runs (144 atoms): 182 to 3,408 s each on 4 vCPUs (AMD EPYC, Intel Xeon).", "r²SCAN saddle search and single point, in our DFT code, 5 runs (144 atoms): 150 to 242 s each on 8 vCPUs (AMD EPYC, Intel Xeon).", "single points in HSE06, DD-PBE0, HISS, with the search for lower states, in our DFT code (144 atoms): 66 s on one H100.", "HSE06 saddle search and single point, in our DFT code (144 atoms): 31 s on one H100.", "r²SCAN relaxation and single point, in our DFT code, 3 runs (144 atoms): 145 to 163 s each on 8 vCPUs (AMD EPYC).", "single points in HSE06, DD-PBE0, HISS, with the search for lower states, in our DFT code, 5 runs (144 atoms): 743 to 1,865 s each on 16 vCPUs (Intel Xeon).", "HSE06 relaxation and single point, in our DFT code, 3 runs (144 atoms): 297 to 977 s each on 16 vCPUs (AMD EPYC, Intel Xeon).", "the whole cell's rough r²SCAN force constants, by finite differences, in our DFT code, 3 runs (144 atoms): 2,350 to 4,047 s each on 16 vCPUs (AMD EPYC, Intel Xeon).", "the whole cell's rough r²SCAN force constants, by finite differences, in our DFT code, 2 runs (144 atoms): 154 to 157 s each on one H100.", "HSE06 saddle search and single point, in our DFT code, 2 runs (144 atoms): 464 to 750 s each on 16 vCPUs (AMD EPYC, Intel Xeon).", "single points in r²SCAN, HSE06, DD-PBE0, HISS, with the search for lower states, in our DFT code, 2 runs (144 atoms): 38 to 43 s each on one H100."]}